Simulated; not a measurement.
{"series": "Pairs of Fe on a site of Ga with a defect on a site of N in wurtzite GaN, at the charge +1", "what_changes": "the partner", "about": "These values are gathered from the members' own records, and the series may have further members that aren't given here. A pair of members is compared in the methods that have both. The methods disagree on it if two put it in opposite orders, each by more than any stated margin, and it's otherwise too close to tell if one is within that margin. Signs are counted likewise. A percentage is null where the mean size is within the margin. Agreement between methods doesn't show that they're right.", "quantities": [{"quantity": "the relaxation volume with the Fermi level tied to the conduction band's edge, in Å³", "methods_and_checks": ["Plane-wave PAW DFT, from supercells' stresses, with each method on its own lattice. Against measurements, and as a share of their mean size, HSE06 missed the volumes of 12 dopants in Si, Ge, GaAs and diamond by 20% on average, the pressure shifts of 16 levels in Si, Ge, GaAs and InP by 19%, and the traceless dipoles of 6 defects in Si and diamond by 26%, with every clear sign right. Most of those levels' shifts are largely the band's own. No other host was checked, and so no oxide or nitride."], "members": [{"member": "As on a site of N", "HSE06": 22.0, "DD-r²SCAN": 21.8, "r²SCAN": 21.4}, {"member": "F on a site of N", "HSE06": 14.0, "DD-r²SCAN": 13.6, "r²SCAN": 13.3}, {"member": "O on a site of N", "HSE06": 7.7, "DD-r²SCAN": 7.6, "r²SCAN": 7.3}, {"member": "P on a site of N", "HSE06": 19.3, "DD-r²SCAN": 19.3, "r²SCAN": 18.7}, {"member": "S on a site of N", "HSE06": 19.4, "DD-r²SCAN": 19.3, "r²SCAN": 19.0}, {"member": "a vacancy of N", "HSE06": 5.7, "DD-r²SCAN": 5.5, "r²SCAN": 5.0}], "agreement": {"margin": 0.7, "all methods": {"on_each_member's_sign": {"agree": 6, "disagree": 0}, "on_each_pair's_order": {"agree": 14, "disagree": 0, "too_close_to_tell": 1}}, "DD-r²SCAN against HSE06": {"on_each_member's_sign": {"agree": 6, "disagree": 0}, "on_each_pair's_order": {"agree": 14, "disagree": 0, "too_close_to_tell": 1}, "mean_difference": -0.167, "mean_absolute_difference_as_percent_of_the_mean_size": 1.1, "mean_absolute_difference_in_changes_between_members_as_percent_of_their_mean_size": 2.0}, "r²SCAN against HSE06": {"on_each_member's_sign": {"agree": 6, "disagree": 0}, "on_each_pair's_order": {"agree": 14, "disagree": 0, "too_close_to_tell": 1}, "mean_difference": -0.567, "mean_absolute_difference_as_percent_of_the_mean_size": 3.9, "mean_absolute_difference_in_changes_between_members_as_percent_of_their_mean_size": 2.0}}}]}